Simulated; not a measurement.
{"property": "how strain changes a point defect's energies", "host": "α-quartz", "formula": "SiO2", "defect": "As on a site of Si paired with a vacancy of O", "symbol": "As_Si–v_O", "method": "Plane-wave PAW DFT, in a supercell of 144 sites with one k-point away from Γ, Gaussian smearing of 0.01 eV and no symmetry, at 0 K and without vibrations, dispersion or spin–orbit coupling. Each charge starts from its own lowest site, structure and spin, which a search of many sites, rebonded shapes and random moves had found in r²SCAN and HSE06, without strain and with an older build. HSE06 relaxed the atoms to 0.005 eV/Å without strain, and to 0.01 at each strain of the series. DD-r²SCAN, r²SCAN and HSEsol each moved the atoms again, without strain. Each method has its own lattice and elastic constants, and its cutoff's middle is 510 eV in HSE06, 570 eV in DD-r²SCAN, 570 eV in r²SCAN and 570 eV in HSEsol. DD-r²SCAN is a dielectric-dependent global hybrid on r²SCAN, whose 41.7% of exact exchange is the inverse of r²SCAN's optical permittivity. G₀W₀ gives only the slope of the host's gap, on r²SCAN's orbitals and lattice and among 4×4×2 k-points, and warned that its gap or screening isn't converged. Each relaxed cell was searched for lower electronic states, with an open shell's net spin held. A strained one starts from the unstrained structure and magnetic order, so another form may come lower under strain. Dipoles come from the stress less the perfect supercell's, averaged over the defect's own symmetry. Charged formation energies have Kumagai and Oba's correction, with r²SCAN's static permittivity and its slope in the strain. Their dipoles take the band edge's own slope, in place of the program's estimated offset.", "known_error": "Against measurements, and as a share of their mean size, HSE06 missed the volumes of 12 dopants in Si, Ge, GaAs and diamond by 20% on average, the pressure shifts of 16 levels in Si, Ge, GaAs and InP by 19%, and the traceless dipoles of 6 defects in Si and diamond by 26%, with every clear sign right. Most of those levels' shifts are largely the band's own. No other host was checked, and so no oxide or nitride.", "definitions": "Strain and stress are positive in tension. The conventional cell's a lies along x and its b in the plane of x and y, and tensors are listed as xx, yy, zz, yz, xz and xy. The elastic dipole is minus the formation energy's slope in the strain, with the atoms' chemical potentials fixed. The relaxation volume is that energy's slope in the pressure, where 1 Å³ is 6.24 meV/GPa. It's the crystal's change of volume at a fixed number of sites. An atom's listed neighbours are only its nearest, and may leave out bonds that are over about a tenth longer. So these volumes and the series leave out the new site that a vacancy's atom may take elsewhere, which its formation volume and enthalpy would include. A charged defect's values depend on where its electrons go, and have the Fermi level tied to the valence band's top unless they name the conduction band. Where a strain splits either edge, dipoles and slopes take its mean, while the series takes the highest valence state and the lowest conduction one. Under biaxial strain the crystal is a film on the named plane with a free face, and under uniaxial stress a bar along the named direction with free sides, both by linear elasticity. Slopes are for the printed orientation under each equivalent plane or direction. The series takes at each sign the one that lowers the energy most, as if the defect could turn. Each charge is oriented and turned by itself, so the difference of two charges' printed slopes needn't be a level's. The values hold only for the printed form and its copies under the host's symmetry. Any form on an unlike site or along an unlike bond wasn't strained, though it can lie close in energy and have slopes of the other sign.", "notes": ["In this host relaxation volumes, and the slopes that follow from them, can depend on the supercell's size. In r²SCAN a larger supercell changed 5 of 14 tested states' relaxation volumes in this host by 12 to 26%.", "A charged state's volume from the pressure series' energies is rough in this host. A level that involves a strongly relaxed state can depend on the cell. ", "By the search it can also take the charge +1 and +2, at which it wasn't strained.", "All the methods share a supercell and k-point that needn't have the host's symmetry. Where an unpaired electron has nearly equal orbitals to choose from, that can pick one or turn the dipole.", "At a biaxial strain of +2% in HSE06, the charge 0 may have changed its form, as an atom moved 0.78 Å.", "r²SCAN has no value for the charge -1, since an atom moved 0.37 Å from HSE06's structure."], "host_crystal": {"space_group": "P3_221", "a_b_c_Å": {"HSE06": [4.982, 4.982, 5.467], "DD-r²SCAN": [4.904, 4.904, 5.392], "r²SCAN": [4.919, 4.919, 5.416], "HSEsol": [4.932, 4.932, 5.418]}, "volume_per_atom_Å3": {"HSE06": 13.06, "DD-r²SCAN": 12.48, "r²SCAN": 12.61, "HSEsol": 12.68}, "bulk_modulus_GPa": {"HSE06": 32, "DD-r²SCAN": 36, "r²SCAN": 38, "HSEsol": 31}, "elastic_constants_in_HSE06_GPa": {"C11": 87, "C12": -3, "C13": 7, "C14": 20, "C24": -20, "C33": 94, "C44": 55, "C56": 20, "C66": 45}, "band_gap_eV": {"HSE06": 7.7, "DD-r²SCAN": 10.63, "r²SCAN": 6.61, "HSEsol": 7.73}, "gap_under_pressure_meV_per_GPa": {"HSE06": 105.0, "DD-r²SCAN": 129.0, "r²SCAN": 93.1, "HSEsol": 104.0, "G₀W₀": 77.2}, "dipole_to_add_per_unit_charge_for_the_conduction_band_in_HSE06_eV": [3.5, 3.5, 3.0, 0.0, 0.0, 0.0]}, "states": [{"charge": 0, "net_spin_μB": 1, "structure_in_HSE06": {"point_group_within_0.04_Å": "1", "in_words": "One As has 3 O at 1.77 to 1.78 Å, and lies 0.31 Å from a site of Si, which in the perfect crystal has 4 neighbours at a mean 1.61 Å. A site of O, which in the perfect crystal has 2 neighbours at a mean 1.61 Å, is empty, with 1 As at 1.37 Å and 1 Si at 1.78 Å from its middle. The host's other largest moves are O by 0.44 Å and O by 0.31 Å. The largest moments, in μB, are 0.50 on Si and 0.17 on As.", "nearest_atoms_Å": ["As 0.31 -0.55 0.29", "O 0.29 -1.92 -0.84", "Si -1.37 1.20 -1.56", "O 1.90 -0.94 0.97", "O -0.76 -1.29 1.50", "O -2.35 0.21 -2.37"]}, "Bader_charges_and_volumes_in_HSE06": "As +1.92 e and 17.4 Å³; the perfect host's O -1.68 e and 18.2 Å³; the perfect host's Si +3.35 e and 2.7 Å³", "elastic_dipole_eV": {"HSE06": [0.1, -1.3, 0.2, 0.4, 1.9, 0.0], "DD-r²SCAN": [0.1, -1.3, 0.3, 0.5, 2.7, 0.3], "r²SCAN": [0.2, -1.1, 0.3, 0.5, 2.4, 0.5], "HSEsol": [0.1, -1.9, -0.1, 0.9, 2.4, 0.5]}, "relaxation_volume_Å3": {"HSE06": -1.8, "DD-r²SCAN": -1.5, "r²SCAN": -1.1, "HSEsol": -3.5}, "slopes_of_the_formation_energy": {"meV_per_%_of_biaxial_strain": {"(0 0 1)": {"HSE06": 12, "DD-r²SCAN": 12, "r²SCAN": 10, "HSEsol": 18}}, "meV_per_%_of_strain_under_uniaxial_stress": {"[1 0 0]": {"HSE06": 0, "DD-r²SCAN": -1, "r²SCAN": -1, "HSEsol": 1}, "[1 1 0]": {"HSE06": 15, "DD-r²SCAN": 15, "r²SCAN": 9, "HSEsol": 15}, "[0 1 0]": {"HSE06": 2, "DD-r²SCAN": 1, "r²SCAN": 4, "HSEsol": 8}}}}, {"charge": -1, "net_spin_μB": 0, "structure_in_HSE06": {"point_group_within_0.1_Å": "1", "in_words": "One As has 2 O at 1.81 Å and 1 O at 2.04 Å, and lies 0.52 Å from a site of Si, which in the perfect crystal has 4 neighbours at a mean 1.61 Å. One O lies between the sites, with 1 Si at 1.56 Å. A site of O, which in the perfect crystal has 2 neighbours at a mean 1.61 Å, is empty, with 1 As at 1.22 Å and 1 Si at 1.50 Å from its middle. A site of O, which in the perfect crystal has 2 neighbours at a mean 1.61 Å, is empty, with 1 As at 1.55 Å and 1 Si at 1.86 Å from its middle. The host's other largest moves are O by 0.65 Å, O by 0.37 Å, O by 0.36 Å and O by 0.32 Å.", "nearest_atoms_Å": ["As -0.53 0.11 -0.31", "O 0.90 -0.99 0.65", "Si -2.14 1.46 -1.89", "Si 1.94 -0.82 1.79", "O -0.55 -1.28 -1.47", "O -1.76 -0.62 0.81", "O 1.74 -2.01 2.89", "O 3.48 -0.89 1.24", "O 1.13 -3.44 4.91"]}, "Bader_charges_and_volumes_in_HSE06": "As +1.61 e and 18.6 Å³; O -1.55 e and 18.1 Å³", "elastic_dipole_eV": {"HSE06": [4.6, -2.9, 1.4, 1.6, 2.1, -0.9], "DD-r²SCAN": [4.5, -2.3, 1.0, 2.2, 2.9, -0.4], "HSEsol": [3.9, -2.2, 0.6, 2.0, 2.5, -0.5]}, "relaxation_volume_Å3": {"HSE06": 5.1, "DD-r²SCAN": 4.7, "HSEsol": 4.0}, "relaxation_volume_with_the_Fermi_level_at_the_conduction_band_Å3": {"HSE06": -11.7, "DD-r²SCAN": -15.9, "HSEsol": -12.7}, "slopes_of_the_formation_energy": {"meV_per_%_of_biaxial_strain": {"(0 0 1)": {"HSE06": -15, "DD-r²SCAN": -20, "HSEsol": -16}}, "meV_per_%_of_strain_under_uniaxial_stress": {"[1 0 0]": {"HSE06": -41, "DD-r²SCAN": -38, "HSEsol": -33}, "[1 1 0]": {"HSE06": 25, "DD-r²SCAN": 21, "HSEsol": 19}, "[0 1 0]": {"HSE06": -6, "DD-r²SCAN": -8, "HSEsol": -8}}}}], "levels": [{"transition": "(0/-1)", "above_the_valence_band_eV": {"HSE06": 5.32, "DD-r²SCAN": 7.36, "HSEsol": 5.35}, "growth_of_its_distance_from_the_valence_band_meV_per_GPa": {"HSE06": 43, "DD-r²SCAN": 39, "HSEsol": 47}, "growth_of_its_distance_from_the_conduction_band_meV_per_GPa": {"HSE06": 62, "DD-r²SCAN": 90, "HSEsol": 57}}], "series_in_HSE06": {"hydrostatic_pressure": {"volume_change_%": [-1.5, 0.0, 1.5], "pressure_GPa": [0.52, 0.0, -0.45], "band_gap_eV": [7.754, 7.702, 7.649], "charge_0": {"change_in_formation_energy_meV": [-6, 0, 5], "mean_distance_from_As_to_its_3_nearest_O_Å": [1.773, 1.772, 1.771], "mean_distance_from_an_empty_site_of_O_to_its_neighbours_Å": [1.557, 1.574, 1.59]}, "charge_-1": {"change_in_formation_energy_meV": [16, 0, -18], "mean_distance_from_As_to_its_2_nearest_O_Å": [1.811, 1.809, 1.808], "mean_distance_from_an_empty_site_of_O_to_its_neighbours_less_any_that_has_left_its_site_Å": [1.533, 1.534, 1.535]}, "(0/-1)_above_the_valence_band_eV": [5.34, 5.318, 5.295]}, "biaxial_strain_on_(0 0 1)": {"strain_%": [-2.0, -1.0, 0.0, 1.0, 2.0], "stress_GPa": [-1.82, -0.88, 0.0, 0.78, 1.53], "volume_change_per_unit_strain": 1.85, "band_gap_eV": [7.834, 7.768, 7.702, 7.633, 7.55], "rise_of_the_valence_top_beyond_its_mean_slope_meV": [-1, -1, 0, 4, 21], "charge_0": {"change_in_formation_energy_meV": [-36, -15, 0, 8, -40], "mean_distance_from_As_to_its_3_nearest_O_Å": [1.775, 1.773, 1.772, 1.77, 1.763], "mean_distance_from_an_empty_site_of_O_to_its_neighbours_Å": [1.53, 1.551, 1.574, 1.599, 1.662]}, "charge_-1": {"change_in_formation_energy_meV": [41, 19, 0, -14, -30], "mean_distance_from_As_to_its_2_nearest_O_Å": [1.813, 1.81, 1.809, 1.808, 1.809], "mean_distance_from_an_empty_site_of_O_to_its_neighbours_less_any_that_has_left_its_site_Å": [1.53, 1.533, 1.534, 1.538, 1.543]}, "(0/-1)_above_the_valence_band_eV": [5.395, 5.352, 5.318, 5.295, 5.328]}, "uniaxial_stress_along_[1 0 0]_unless_another_is_named": {"strain_%": [-1.0, 0.0, 1.0], "stress_GPa": [-0.8, 0.0, 0.8], "volume_change_per_unit_strain": 0.89, "band_gap_eV": [7.733, 7.702, 7.657], "rise_of_the_valence_top_beyond_its_mean_slope_meV": [0, 0, 13], "charge_0": {"direction": ["[1 1 0]", null, "[1 0 0]"], "change_in_formation_energy_meV": [-15, 0, -1], "mean_distance_from_As_to_its_3_nearest_O_Å": [1.772, 1.772, 1.773], "mean_distance_from_an_empty_site_of_O_to_its_neighbours_Å": [1.567, 1.574, 1.57]}, "charge_-1": {"direction": ["[1 1 0]", null, "[1 0 0]"], "change_in_formation_energy_meV": [-19, 0, -54], "mean_distance_from_As_to_its_2_nearest_O_Å": [1.809, 1.809, 1.808], "mean_distance_from_an_empty_site_of_O_to_its_neighbours_less_any_that_has_left_its_site_Å": [1.535, 1.534, 1.538]}, "(0/-1)_above_the_valence_band_eV": [5.313, 5.318, 5.265]}}, "run_times": ["HSE06 relaxation and search for lower states of the perfect supercell, in the DFT code (144 atoms): 24 s on one H200.", "HSE06 relaxation and search for lower states, in the DFT code, 2 runs (143 atoms): 24 to 32 s each on one H200.", "HSE06 relaxations and searches for lower states under strain of the perfect supercell, in the DFT code, 2 runs (144 atoms): 36 to 37 s each on one H100.", "HSE06 relaxations and searches for lower states under strain of the perfect supercell, in the DFT code, 2 runs (144 atoms): 39 to 68 s each on one H200.", "HSE06 relaxations and searches for lower states under strain, in the DFT code, 2 runs (143 atoms): 165 to 186 s each on one H200.", "DD-r²SCAN relaxation and search for lower states of the perfect supercell, in the DFT code (144 atoms): 47 s on one H200.", "DD-r²SCAN relaxation and search for lower states, in the DFT code, 2 runs (143 atoms): 40 to 53 s each on one H200.", "r²SCAN relaxation and search for lower states of the perfect supercell, in the DFT code (144 atoms): 97 s on 8 vCPUs (AMD EPYC).", "r²SCAN relaxation and search for lower states, in the DFT code, 2 runs (143 atoms): 258 to 298 s each on 8 vCPUs (AMD EPYC, Intel Xeon).", "HSEsol relaxation and search for lower states of the perfect supercell, in the DFT code (144 atoms): 46 s on one H200.", "HSEsol relaxation and search for lower states, in the DFT code, 2 runs (143 atoms): 36 to 47 s each on one H200."]}